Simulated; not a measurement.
{"series": "On fluorinated wurtzite ZnO(10-10), with 11.9 F per nm², one Zn atom takes one CH₃CN after another", "what_changes": "their number", "about": "These values are gathered from the members' own records, and the series may have further members that aren't given here. A pair of members is compared in the methods that have both. The methods disagree on it if two put it in opposite orders, each by more than any stated margin, and it's otherwise too close to tell if one is within that margin. Signs are counted likewise. A percentage is null where the mean size is within the margin. Agreement between methods doesn't show that they're right.", "quantities": [{"quantity": "the energy to take up the last ligand, in eV", "methods_and_checks": ["A model of a step in thermal atomic layer etching. Materials and reagents are varied systematically, so this pair needn't be a known or workable etch. Each value is the energy of its equation's right side less the left, so a large positive one is a very unfavourable step. What isn't in square brackets is a gas. Each gas is the one written molecule, though some would condense or form dimers, as those of Al and Ga do strongly. Plane-wave PAW DFT, with no zero-point terms. Learned potentials proposed the structures, r²SCAN+rVV10 converged them, and any other method is a single point on those. RPBE has no dispersion term, so can put a state that dispersion binds, as it does a large adsorbed molecule, far too high. This sort of step hasn't been checked against measurements on surfaces. With two or more ligands on the atom, one search alone can miss a far lower form. "], "members": [{"member": "1", "note": "[surface] + CH₃CN → [Zn with 1 CH₃CN]. With 1 CH₃CN, 1 of the surface's own O has changed site. That state's energy includes this, on which the methods can differ much. The whole face can rebuild to a lower form.", "r²SCAN+rVV10": -1.37, "HSE06-D3(BJ)": -1.35, "rev-vdW-DF2": -1.29, "RPBE": -1.0, "ωB97M-V": -1.4}, {"member": "2", "note": "[Zn with 1 CH₃CN] + CH₃CN → [Zn with 2 CH₃CN]. With 1 CH₃CN, 1 of the surface's own O has changed site. That state's energy includes this, on which the methods can differ much. With 2 CH₃CN, 1 of the surface's own O has changed site. That state's energy includes this, on which the methods can differ much. With 2 CH₃CN, the Zn atom has moved 4.1 Å from its site, and is already partly removed. The whole face can rebuild to a lower form.", "r²SCAN+rVV10": -1.23, "HSE06-D3(BJ)": -0.87, "rev-vdW-DF2": -0.71, "RPBE": 0.64, "ωB97M-V": -1.03}], "agreement": {"margin": 0.03, "all methods but RPBE": {"on_each_member's_sign": {"agree": 2, "disagree": 0}, "on_each_pair's_order": {"agree": 1, "disagree": 0}}, "all methods": {"on_each_member's_sign": {"agree": 1, "disagree": 1}, "on_each_pair's_order": {"agree": 1, "disagree": 0}}, "HSE06-D3(BJ) against r²SCAN+rVV10": {"on_each_member's_sign": {"agree": 2, "disagree": 0}, "on_each_pair's_order": {"agree": 1, "disagree": 0}, "mean_difference": 0.19, "mean_absolute_difference_as_percent_of_the_mean_size": 14.6, "mean_absolute_difference_in_changes_between_members_as_percent_of_their_mean_size": 242.9}, "rev-vdW-DF2 against r²SCAN+rVV10": {"on_each_member's_sign": {"agree": 2, "disagree": 0}, "on_each_pair's_order": {"agree": 1, "disagree": 0}, "mean_difference": 0.3, "mean_absolute_difference_as_percent_of_the_mean_size": 23.1, "mean_absolute_difference_in_changes_between_members_as_percent_of_their_mean_size": 314.3}, "ωB97M-V against r²SCAN+rVV10": {"on_each_member's_sign": {"agree": 2, "disagree": 0}, "on_each_pair's_order": {"agree": 1, "disagree": 0}, "mean_difference": 0.085, "mean_absolute_difference_as_percent_of_the_mean_size": 8.8, "mean_absolute_difference_in_changes_between_members_as_percent_of_their_mean_size": 164.3}, "RPBE against r²SCAN+rVV10": {"on_each_member's_sign": {"agree": 1, "disagree": 1}, "on_each_pair's_order": {"agree": 1, "disagree": 0}, "mean_difference": 1.12, "mean_absolute_difference_as_percent_of_the_mean_size": 86.2, "mean_absolute_difference_in_changes_between_members_as_percent_of_their_mean_size": 1071.4}}}, {"quantity": "the energy for the atom to leave with its ligands, in eV", "methods_and_checks": ["A model of a step in thermal atomic layer etching. Materials and reagents are varied systematically, so this pair needn't be a known or workable etch. Each value is the energy of its equation's right side less the left, so a large positive one is a very unfavourable step. What isn't in square brackets is a gas. Each gas is the one written molecule, though some would condense or form dimers, as those of Al and Ga do strongly. Plane-wave PAW DFT, with no zero-point terms. Learned potentials proposed the structures, r²SCAN+rVV10 converged them, and any other method is a single point on those. RPBE has no dispersion term, so can put a state that dispersion binds, as it does a large adsorbed molecule, far too high. This sort of step hasn't been checked against measurements on surfaces. With two or more ligands on the atom, one search alone can miss a far lower form. "], "members": [{"member": "1", "note": "[Zn with 1 CH₃CN] → [vacancy] + ZnF₂(CH₃CN). With 1 CH₃CN, 1 of the surface's own O has changed site. That state's energy includes this, on which the methods can differ much. Around the vacancy, 1 of the surface's own O has changed site. That state's energy includes this, on which the methods can differ much. The whole face can rebuild to a lower form.", "r²SCAN+rVV10": 3.44, "HSE06-D3(BJ)": 3.3, "rev-vdW-DF2": 2.95, "RPBE": 2.02, "ωB97M-V": 3.43}, {"member": "2", "note": "[Zn with 2 CH₃CN] → [vacancy] + ZnF₂(CH₃CN)₂. With 2 CH₃CN, 1 of the surface's own O has changed site. That state's energy includes this, on which the methods can differ much. With 2 CH₃CN, the Zn atom has moved 4.1 Å from its site, and is already partly removed. Around the vacancy, 1 of the surface's own O has changed site. That state's energy includes this, on which the methods can differ much. The whole face can rebuild to a lower form.", "r²SCAN+rVV10": 4.09, "HSE06-D3(BJ)": 3.73, "rev-vdW-DF2": 3.27, "RPBE": 1.27, "ωB97M-V": 3.99}], "agreement": {"margin": 0.03, "all methods but RPBE": {"on_each_member's_sign": {"agree": 2, "disagree": 0}, "on_each_pair's_order": {"agree": 1, "disagree": 0}}, "all methods": {"on_each_member's_sign": {"agree": 2, "disagree": 0}, "on_each_pair's_order": {"agree": 0, "disagree": 1}}, "HSE06-D3(BJ) against r²SCAN+rVV10": {"on_each_member's_sign": {"agree": 2, "disagree": 0}, "on_each_pair's_order": {"agree": 1, "disagree": 0}, "mean_difference": -0.25, "mean_absolute_difference_as_percent_of_the_mean_size": 6.6, "mean_absolute_difference_in_changes_between_members_as_percent_of_their_mean_size": 33.8}, "rev-vdW-DF2 against r²SCAN+rVV10": {"on_each_member's_sign": {"agree": 2, "disagree": 0}, "on_each_pair's_order": {"agree": 1, "disagree": 0}, "mean_difference": -0.655, "mean_absolute_difference_as_percent_of_the_mean_size": 17.4, "mean_absolute_difference_in_changes_between_members_as_percent_of_their_mean_size": 50.8}, "ωB97M-V against r²SCAN+rVV10": {"on_each_member's_sign": {"agree": 2, "disagree": 0}, "on_each_pair's_order": {"agree": 1, "disagree": 0}, "mean_difference": -0.055, "mean_absolute_difference_as_percent_of_the_mean_size": 1.5, "mean_absolute_difference_in_changes_between_members_as_percent_of_their_mean_size": 13.8}, "RPBE against r²SCAN+rVV10": {"on_each_member's_sign": {"agree": 2, "disagree": 0}, "on_each_pair's_order": {"agree": 0, "disagree": 1}, "mean_difference": -2.12, "mean_absolute_difference_as_percent_of_the_mean_size": 56.3, "mean_absolute_difference_in_changes_between_members_as_percent_of_their_mean_size": 215.4}}}, {"quantity": "the energy of the whole removal from this site, in eV", "methods_and_checks": ["A model of a step in thermal atomic layer etching. Materials and reagents are varied systematically, so this pair needn't be a known or workable etch. Each value is the energy of its equation's right side less the left, so a large positive one is a very unfavourable step. What isn't in square brackets is a gas. Each gas is the one written molecule, though some would condense or form dimers, as those of Al and Ga do strongly. Plane-wave PAW DFT, with no zero-point terms. Learned potentials proposed the structures, r²SCAN+rVV10 converged them, and any other method is a single point on those. RPBE has no dispersion term, so can put a state that dispersion binds, as it does a large adsorbed molecule, far too high. This sort of step hasn't been checked against measurements on surfaces. With two or more ligands on the atom, one search alone can miss a far lower form. "], "members": [{"member": "1", "note": "[surface] + CH₃CN → [vacancy] + ZnF₂(CH₃CN). Around the vacancy, 1 of the surface's own O has changed site. That state's energy includes this, on which the methods can differ much. The whole face can rebuild to a lower form.", "r²SCAN+rVV10": 2.07, "HSE06-D3(BJ)": 1.95, "rev-vdW-DF2": 1.66, "RPBE": 1.02, "ωB97M-V": 2.03}, {"member": "2", "note": "[surface] + 2 CH₃CN → [vacancy] + ZnF₂(CH₃CN)₂. Around the vacancy, 1 of the surface's own O has changed site. That state's energy includes this, on which the methods can differ much. The whole face can rebuild to a lower form.", "r²SCAN+rVV10": 1.49, "HSE06-D3(BJ)": 1.51, "rev-vdW-DF2": 1.27, "RPBE": 0.91, "ωB97M-V": 1.56}], "agreement": {"margin": 0.03, "all methods but RPBE": {"on_each_member's_sign": {"agree": 2, "disagree": 0}, "on_each_pair's_order": {"agree": 1, "disagree": 0}}, "all methods": {"on_each_member's_sign": {"agree": 2, "disagree": 0}, "on_each_pair's_order": {"agree": 1, "disagree": 0}}, "HSE06-D3(BJ) against r²SCAN+rVV10": {"on_each_member's_sign": {"agree": 2, "disagree": 0}, "on_each_pair's_order": {"agree": 1, "disagree": 0}, "mean_difference": -0.05, "mean_absolute_difference_as_percent_of_the_mean_size": 3.9, "mean_absolute_difference_in_changes_between_members_as_percent_of_their_mean_size": 24.1}, "rev-vdW-DF2 against r²SCAN+rVV10": {"on_each_member's_sign": {"agree": 2, "disagree": 0}, "on_each_pair's_order": {"agree": 1, "disagree": 0}, "mean_difference": -0.315, "mean_absolute_difference_as_percent_of_the_mean_size": 17.7, "mean_absolute_difference_in_changes_between_members_as_percent_of_their_mean_size": 32.8}, "ωB97M-V against r²SCAN+rVV10": {"on_each_member's_sign": {"agree": 2, "disagree": 0}, "on_each_pair's_order": {"agree": 1, "disagree": 0}, "mean_difference": 0.015, "mean_absolute_difference_as_percent_of_the_mean_size": 3.1, "mean_absolute_difference_in_changes_between_members_as_percent_of_their_mean_size": 19.0}, "RPBE against r²SCAN+rVV10": {"on_each_member's_sign": {"agree": 2, "disagree": 0}, "on_each_pair's_order": {"agree": 1, "disagree": 0}, "mean_difference": -0.815, "mean_absolute_difference_as_percent_of_the_mean_size": 45.8, "mean_absolute_difference_in_changes_between_members_as_percent_of_their_mean_size": 81.0}}}]}